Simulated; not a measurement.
{"series": "Thermal ALD from Ti(N(CH3)2)4 and SiH4", "what_changes": "the film or its face", "about": "These values are gathered from the members' own records, and the series may have further members that aren't given here. A pair of members is compared in the methods that have both. The methods disagree on it if two put it in opposite orders, each by more than any stated margin, and it's otherwise too close to tell if one is within that margin. Signs are counted likewise. A percentage is null where the mean size is within the margin. Agreement between methods doesn't show that they're right.", "quantities": [{"quantity": "the lowest temperature at which the precursor by itself goes on depositing its metal, or a carbide, nitride, oxide or phosphide of it, in K", "methods_and_checks": ["Our own mean-field simulations of thermal ALD on one face of the film, every 25 °C from 50 to 650 °C, with rate constants from plane-wave DFT: rev-vdW-DF2's structures and vibrations, and each functional's single points. Doses are 10 Pa of the precursor for 2 s and 100 Pa of each co-reactant for 10 s. optB88-vdW is close kin to rev-vdW-DF2, and RPBE has no dispersion, which can give a molecule a false barrier to landing. The model has only the film's own surface and buries free carbon only where a quantity says so, so it can miss the decomposition that ends a real window. It assumes that by-products never return, so that an uphill cycle can run, that a dose of Si or B limits itself, and that just one layer of a compound film can react in a cycle, and mixes freely. It also assumes that H and a co-reactant's own species don't crowd the precursor's, though in DFT's layers they do. Many windows rest on that, so a note gives rev-vdW-DF2's value with shared crowding where it differs. Each cycle has its own list of steps, whose choice can change a carbon-bearing precursor's growth hundreds of times, and decide whether there is any. A full layer can jam, since a step's products need their whole size in it, which can give a false lack of growth. Growth can be very sensitive to those sizes: making one residue 7% smaller cut one cycle's a hundredfold, and giving fragments that differ only in H their own sizes, in place of one, moved some onsets by over 200 K, in several functionals alike. Growth counts as the film's where it's near its composition, the precursor doesn't go on depositing with its residues, and no one foreign solid stays favoured, with over one atom a nm² of its foreign elements on the face, through all the doses (in unlimited growth, the precursor's) of the last cycle, or of most of the last ones where they swing. One usually is after some dose, so a real film may be impure. Growth doesn't count as self-limited where a longer dose of the precursor, or of a co-reactant with Al or Zn, was found to raise the deposit steeply, to several layers. All four functionals put every checked deposition from a halide, a carbonyl or RuO4 too far uphill, by about half of its enthalpy's mean size, so a lack of growth, or etching, may be false even where they agree. This model missed our pass mark against published processes (70% of each outcome right, and temperatures within 50 K, better than guessing their median and 75% in order). So did an earlier version, whose cases guided its changes. It ran at its own doses, on flat faces, and is fitted to no case, but wasn't built blind to any. Growth counted, self-limited or not, at any temperature that the paper tried, unless one foreign solid stayed favoured. The figures are rev-vdW-DF2's. Its new cases are too few for a pass. Of 6 processes that grew the metal, it grew it in 3, but all of those are just old cases with one more dose. In 6 that grew an oxide or a nitride, it grew no metal, but nothing else either. For 7 precursors, its temperatures of decomposition were a mean 219 K from the published ones (42% of the absolute temperature; +162 K with its sign), or 120 K (23%; +40 K) if their carbon can become graphite, against 85 K for guessing their median. Many of the published ones are only upper bounds, and one is disputed. On the old cases, which are no test of the changes, it grew the metal in 19 of the 24 that did (RPBE in 4, and rev-vdW-DF2 in 2 if every adsorbate crowds every other), and wrongly in 3 of the 11 that didn't. It was off by 78 K (16%; +58 K) in 18 lowest reported temperatures of growth, against 47 K for guessing, and by 267 K (50%; +255 K) in 8 of decomposition, or 126 K (24%; +37 K) with graphite, against 86 K. Temperatures outside 50 to 650 °C count as those ends, and without graphite 9 of the 15 precursors didn't decompose below 650 °C. Most of the processes that grew the metal burn the ligands of Ru, Rh or Ir, and none confirms the model's growth from a chloride, or of a silicide or an aluminide. The model also missed our pass mark on published processes for Co, Cu, Ni, Pt, W and four nitrides, with no silicide or aluminide among them. They were listed beforehand, but the model was then changed after runs on closely related cycles, and a few weren't calculated. In rev-vdW-DF2 it grew the metal in 13 of 15 that did (7 if every adsorbate crowds every other, and 4 in RPBE), though two of those were only a Cu precursor's own decomposition. The count stayed at 13 until more of nitrogen's steps were added, which made it 14, but that came after these results had been seen, so the gain is no test. It grew the metal in just 2 of 12 more that had been set aside as poorer tests. It grew a conducting nitride in 2 of 10 that did, and only from 450 °C. Of 28 that gave an oxide, another nitride or nothing, it wrongly grew the conductor in 11 (4 with that crowding), and nothing in 14. With O₂ or O₃ as the only co-reactant, all 12 processes of Co, Cu, Ni and W really gave oxides, but it gave the metal in 7. It was off by a mean 122 K (23% of the absolute temperature; +89 K with its sign) in 11 lowest reported temperatures of growth, most of all on the nitrides, against 79 K for guessing their median. In 11 temperatures of decomposition, many only bounds and none on Cu or Ni, it was off by 264 K (51%; +264 K), or 135 K (26%; +84 K) with graphite, against 66 K. Those figures count as 650 °C the 2 that didn't grow below that, and the 7 that didn't decompose (1 with graphite)."], "members": [{"member": "C49-TiSi₂(021)", "note": "No temperature can be given in rev-vdW-DF2, r²SCAN+rVV10, optB88-vdW and RPBE. The precursor's carbon has no sink in the model's main runs, so any that stays shuts the face, and limits the growth by assumption. A lack of deposition by the precursor alone, or a window's upper end, is therefore no sign that it's stable. In the other limit, if its carbon can also become graphite with no barrier, which may be too easy, the precursor alone first goes on depositing at 600 °C in rev-vdW-DF2. Only bare C atoms and chains become graphite, so any other fragments can jam the face, and delay that by over 100 K."}, {"member": "C54-TiSi₂(111)", "note": "No temperature can be given in RPBE. With shared crowding, 448 K. Any metal from the precursor by itself grows at this compound face's rates, though it would soon cover the face, so such growth may be false. The precursor's carbon has no sink in the model's main runs, so any that stays shuts the face, and limits the growth by assumption. A lack of deposition by the precursor alone, or a window's upper end, is therefore no sign that it's stable. In the other limit, if its carbon can also become graphite with no barrier, which may be too easy, the precursor alone first goes on depositing at 150 °C in rev-vdW-DF2. Only bare C atoms and chains become graphite, so any other fragments can jam the face, and delay that by over 100 K. Near or below the simulated amounts of C*, DFT's layers rebuild the face or react, so their saturation is unsure, and a real face may go on reacting.", "rev-vdW-DF2": 523.0, "r²SCAN+rVV10": 523.0, "optB88-vdW": 473.0}, {"member": "C54-TiSi₂(131)", "note": "No temperature can be given in rev-vdW-DF2, r²SCAN+rVV10, optB88-vdW and RPBE. The precursor's carbon has no sink in the model's main runs, so any that stays shuts the face, and limits the growth by assumption. A lack of deposition by the precursor alone, or a window's upper end, is therefore no sign that it's stable. In the other limit, if its carbon can also become graphite with no barrier, which may be too easy, the precursor alone first goes on depositing at 375 °C in rev-vdW-DF2. Only bare C atoms and chains become graphite, so any other fragments can jam the face, and delay that by over 100 K."}, {"member": "TiSi(210)", "note": "No temperature can be given in RPBE. With shared crowding, 498 K. Any metal from the precursor by itself grows at this compound face's rates, though it would soon cover the face, so such growth may be false. The precursor's carbon has no sink in the model's main runs, so any that stays shuts the face, and limits the growth by assumption. A lack of deposition by the precursor alone, or a window's upper end, is therefore no sign that it's stable. In the other limit, if its carbon can also become graphite with no barrier, which may be too easy, the precursor alone first goes on depositing at 200 °C in rev-vdW-DF2. Only bare C atoms and chains become graphite, so any other fragments can jam the face, and delay that by over 100 K.", "rev-vdW-DF2": 548.0, "r²SCAN+rVV10": 598.0, "optB88-vdW": 548.0}, {"member": "Ti₅Si₃(0001)", "note": "No temperature can be given in rev-vdW-DF2, r²SCAN+rVV10, optB88-vdW and RPBE. The precursor's carbon has no sink in the model's main runs, so any that stays shuts the face, and limits the growth by assumption. A lack of deposition by the precursor alone, or a window's upper end, is therefore no sign that it's stable. In the other limit, if its carbon can also become graphite with no barrier, which may be too easy, the precursor alone still stops up to 650 °C in rev-vdW-DF2. Other residues, or fragments that don't reach bare C, can still shut the face, so that is no sign of stability either."}], "agreement": {"margin": 25.0, "all methods": {"on_each_member's_sign": {"agree": 2, "disagree": 0}, "on_each_pair's_order": {"agree": 0, "disagree": 0, "too_close_to_tell": 1}}, "r²SCAN+rVV10 against rev-vdW-DF2": {"on_each_member's_sign": {"agree": 2, "disagree": 0}, "on_each_pair's_order": {"agree": 0, "disagree": 0, "too_close_to_tell": 1}, "mean_difference": 25.0, "mean_absolute_difference_as_percent_of_the_mean_size": 4.7, "mean_absolute_difference_in_changes_between_members_as_percent_of_their_mean_size": null}, "optB88-vdW against rev-vdW-DF2": {"on_each_member's_sign": {"agree": 2, "disagree": 0}, "on_each_pair's_order": {"agree": 0, "disagree": 0, "too_close_to_tell": 1}, "mean_difference": -25.0, "mean_absolute_difference_as_percent_of_the_mean_size": 4.7, "mean_absolute_difference_in_changes_between_members_as_percent_of_their_mean_size": null}}}, {"quantity": "the lowest temperature at which one dose of the precursor by itself leaves a C atom a nm² in broken ligands, in K", "methods_and_checks": ["Our own mean-field simulations of thermal ALD on one face of the film, every 25 °C from 50 to 650 °C, with rate constants from plane-wave DFT: rev-vdW-DF2's structures and vibrations, and each functional's single points. Doses are 10 Pa of the precursor for 2 s and 100 Pa of each co-reactant for 10 s. optB88-vdW is close kin to rev-vdW-DF2, and RPBE has no dispersion, which can give a molecule a false barrier to landing. The model has only the film's own surface and buries free carbon only where a quantity says so, so it can miss the decomposition that ends a real window. It assumes that by-products never return, so that an uphill cycle can run, that a dose of Si or B limits itself, and that just one layer of a compound film can react in a cycle, and mixes freely. It also assumes that H and a co-reactant's own species don't crowd the precursor's, though in DFT's layers they do. Many windows rest on that, so a note gives rev-vdW-DF2's value with shared crowding where it differs. Each cycle has its own list of steps, whose choice can change a carbon-bearing precursor's growth hundreds of times, and decide whether there is any. A full layer can jam, since a step's products need their whole size in it, which can give a false lack of growth. Growth can be very sensitive to those sizes: making one residue 7% smaller cut one cycle's a hundredfold, and giving fragments that differ only in H their own sizes, in place of one, moved some onsets by over 200 K, in several functionals alike. Growth counts as the film's where it's near its composition, the precursor doesn't go on depositing with its residues, and no one foreign solid stays favoured, with over one atom a nm² of its foreign elements on the face, through all the doses (in unlimited growth, the precursor's) of the last cycle, or of most of the last ones where they swing. One usually is after some dose, so a real film may be impure. Growth doesn't count as self-limited where a longer dose of the precursor, or of a co-reactant with Al or Zn, was found to raise the deposit steeply, to several layers. All four functionals put every checked deposition from a halide, a carbonyl or RuO4 too far uphill, by about half of its enthalpy's mean size, so a lack of growth, or etching, may be false even where they agree. This model missed our pass mark against published processes (70% of each outcome right, and temperatures within 50 K, better than guessing their median and 75% in order). So did an earlier version, whose cases guided its changes. It ran at its own doses, on flat faces, and is fitted to no case, but wasn't built blind to any. Growth counted, self-limited or not, at any temperature that the paper tried, unless one foreign solid stayed favoured. The figures are rev-vdW-DF2's. Its new cases are too few for a pass. Of 6 processes that grew the metal, it grew it in 3, but all of those are just old cases with one more dose. In 6 that grew an oxide or a nitride, it grew no metal, but nothing else either. For 7 precursors, its temperatures of decomposition were a mean 219 K from the published ones (42% of the absolute temperature; +162 K with its sign), or 120 K (23%; +40 K) if their carbon can become graphite, against 85 K for guessing their median. Many of the published ones are only upper bounds, and one is disputed. On the old cases, which are no test of the changes, it grew the metal in 19 of the 24 that did (RPBE in 4, and rev-vdW-DF2 in 2 if every adsorbate crowds every other), and wrongly in 3 of the 11 that didn't. It was off by 78 K (16%; +58 K) in 18 lowest reported temperatures of growth, against 47 K for guessing, and by 267 K (50%; +255 K) in 8 of decomposition, or 126 K (24%; +37 K) with graphite, against 86 K. Temperatures outside 50 to 650 °C count as those ends, and without graphite 9 of the 15 precursors didn't decompose below 650 °C. Most of the processes that grew the metal burn the ligands of Ru, Rh or Ir, and none confirms the model's growth from a chloride, or of a silicide or an aluminide. The model also missed our pass mark on published processes for Co, Cu, Ni, Pt, W and four nitrides, with no silicide or aluminide among them. They were listed beforehand, but the model was then changed after runs on closely related cycles, and a few weren't calculated. In rev-vdW-DF2 it grew the metal in 13 of 15 that did (7 if every adsorbate crowds every other, and 4 in RPBE), though two of those were only a Cu precursor's own decomposition. The count stayed at 13 until more of nitrogen's steps were added, which made it 14, but that came after these results had been seen, so the gain is no test. It grew the metal in just 2 of 12 more that had been set aside as poorer tests. It grew a conducting nitride in 2 of 10 that did, and only from 450 °C. Of 28 that gave an oxide, another nitride or nothing, it wrongly grew the conductor in 11 (4 with that crowding), and nothing in 14. With O₂ or O₃ as the only co-reactant, all 12 processes of Co, Cu, Ni and W really gave oxides, but it gave the metal in 7. It was off by a mean 122 K (23% of the absolute temperature; +89 K with its sign) in 11 lowest reported temperatures of growth, most of all on the nitrides, against 79 K for guessing their median. In 11 temperatures of decomposition, many only bounds and none on Cu or Ni, it was off by 264 K (51%; +264 K), or 135 K (26%; +84 K) with graphite, against 66 K. Those figures count as 650 °C the 2 that didn't grow below that, and the 7 that didn't decompose (1 with graphite)."], "members": [{"member": "C49-TiSi₂(021)", "note": "None up to 923 K in RPBE. Perhaps lower in rev-vdW-DF2, r²SCAN+rVV10 and optB88-vdW. The precursor's carbon has no sink in the model's main runs, so any that stays shuts the face, and limits the growth by assumption. A lack of deposition by the precursor alone, or a window's upper end, is therefore no sign that it's stable. In the other limit, if its carbon can also become graphite with no barrier, which may be too easy, the precursor alone first goes on depositing at 600 °C in rev-vdW-DF2. Only bare C atoms and chains become graphite, so any other fragments can jam the face, and delay that by over 100 K.", "rev-vdW-DF2": 323.0, "r²SCAN+rVV10": 323.0, "optB88-vdW": 323.0}, {"member": "C54-TiSi₂(111)", "note": "None up to 923 K in RPBE. Perhaps lower in rev-vdW-DF2 and optB88-vdW. Any metal from the precursor by itself grows at this compound face's rates, though it would soon cover the face, so such growth may be false. The precursor's carbon has no sink in the model's main runs, so any that stays shuts the face, and limits the growth by assumption. A lack of deposition by the precursor alone, or a window's upper end, is therefore no sign that it's stable. In the other limit, if its carbon can also become graphite with no barrier, which may be too easy, the precursor alone first goes on depositing at 150 °C in rev-vdW-DF2. Only bare C atoms and chains become graphite, so any other fragments can jam the face, and delay that by over 100 K. Near or below the simulated amounts of C*, DFT's layers rebuild the face or react, so their saturation is unsure, and a real face may go on reacting.", "rev-vdW-DF2": 323.0, "r²SCAN+rVV10": 348.0, "optB88-vdW": 323.0}, {"member": "C54-TiSi₂(131)", "note": "None up to 923 K in RPBE. Perhaps lower in rev-vdW-DF2, r²SCAN+rVV10 and optB88-vdW. The precursor's carbon has no sink in the model's main runs, so any that stays shuts the face, and limits the growth by assumption. A lack of deposition by the precursor alone, or a window's upper end, is therefore no sign that it's stable. In the other limit, if its carbon can also become graphite with no barrier, which may be too easy, the precursor alone first goes on depositing at 375 °C in rev-vdW-DF2. Only bare C atoms and chains become graphite, so any other fragments can jam the face, and delay that by over 100 K.", "rev-vdW-DF2": 323.0, "r²SCAN+rVV10": 323.0, "optB88-vdW": 323.0}, {"member": "TiSi(210)", "note": "None up to 923 K in RPBE. Perhaps lower in rev-vdW-DF2 and optB88-vdW. With shared crowding, 398 K. Any metal from the precursor by itself grows at this compound face's rates, though it would soon cover the face, so such growth may be false. The precursor's carbon has no sink in the model's main runs, so any that stays shuts the face, and limits the growth by assumption. A lack of deposition by the precursor alone, or a window's upper end, is therefore no sign that it's stable. In the other limit, if its carbon can also become graphite with no barrier, which may be too easy, the precursor alone first goes on depositing at 200 °C in rev-vdW-DF2. Only bare C atoms and chains become graphite, so any other fragments can jam the face, and delay that by over 100 K.", "rev-vdW-DF2": 323.0, "r²SCAN+rVV10": 398.0, "optB88-vdW": 323.0}, {"member": "Ti₅Si₃(0001)", "note": "None up to 923 K in RPBE. Perhaps lower in rev-vdW-DF2, r²SCAN+rVV10 and optB88-vdW. The precursor's carbon has no sink in the model's main runs, so any that stays shuts the face, and limits the growth by assumption. A lack of deposition by the precursor alone, or a window's upper end, is therefore no sign that it's stable. In the other limit, if its carbon can also become graphite with no barrier, which may be too easy, the precursor alone still stops up to 650 °C in rev-vdW-DF2. Other residues, or fragments that don't reach bare C, can still shut the face, so that is no sign of stability either.", "rev-vdW-DF2": 323.0, "r²SCAN+rVV10": 323.0, "optB88-vdW": 323.0}], "agreement": {"margin": 25.0, "all methods": {"on_each_member's_sign": {"agree": 5, "disagree": 0}, "on_each_pair's_order": {"agree": 0, "disagree": 0, "too_close_to_tell": 10}}, "r²SCAN+rVV10 against rev-vdW-DF2": {"on_each_member's_sign": {"agree": 5, "disagree": 0}, "on_each_pair's_order": {"agree": 0, "disagree": 0, "too_close_to_tell": 10}, "mean_difference": 20.0, "mean_absolute_difference_as_percent_of_the_mean_size": 6.2, "mean_absolute_difference_in_changes_between_members_as_percent_of_their_mean_size": null}, "optB88-vdW against rev-vdW-DF2": {"on_each_member's_sign": {"agree": 5, "disagree": 0}, "on_each_pair's_order": {"agree": 0, "disagree": 0, "too_close_to_tell": 10}, "mean_difference": 0.0, "mean_absolute_difference_as_percent_of_the_mean_size": 0.0, "mean_absolute_difference_in_changes_between_members_as_percent_of_their_mean_size": null}}}, {"quantity": "the lowest temperature at which the precursor by itself goes on depositing if its carbon can also become graphite with no barrier, in K", "methods_and_checks": ["Our own mean-field simulations of thermal ALD on one face of the film, every 25 °C from 50 to 650 °C, with rate constants from plane-wave DFT: rev-vdW-DF2's structures and vibrations, and each functional's single points. Doses are 10 Pa of the precursor for 2 s and 100 Pa of each co-reactant for 10 s. optB88-vdW is close kin to rev-vdW-DF2, and RPBE has no dispersion, which can give a molecule a false barrier to landing. The model has only the film's own surface and buries free carbon only where a quantity says so, so it can miss the decomposition that ends a real window. It assumes that by-products never return, so that an uphill cycle can run, that a dose of Si or B limits itself, and that just one layer of a compound film can react in a cycle, and mixes freely. It also assumes that H and a co-reactant's own species don't crowd the precursor's, though in DFT's layers they do. Many windows rest on that, so a note gives rev-vdW-DF2's value with shared crowding where it differs. Each cycle has its own list of steps, whose choice can change a carbon-bearing precursor's growth hundreds of times, and decide whether there is any. A full layer can jam, since a step's products need their whole size in it, which can give a false lack of growth. Growth can be very sensitive to those sizes: making one residue 7% smaller cut one cycle's a hundredfold, and giving fragments that differ only in H their own sizes, in place of one, moved some onsets by over 200 K, in several functionals alike. Growth counts as the film's where it's near its composition, the precursor doesn't go on depositing with its residues, and no one foreign solid stays favoured, with over one atom a nm² of its foreign elements on the face, through all the doses (in unlimited growth, the precursor's) of the last cycle, or of most of the last ones where they swing. One usually is after some dose, so a real film may be impure. Growth doesn't count as self-limited where a longer dose of the precursor, or of a co-reactant with Al or Zn, was found to raise the deposit steeply, to several layers. All four functionals put every checked deposition from a halide, a carbonyl or RuO4 too far uphill, by about half of its enthalpy's mean size, so a lack of growth, or etching, may be false even where they agree. This model missed our pass mark against published processes (70% of each outcome right, and temperatures within 50 K, better than guessing their median and 75% in order). So did an earlier version, whose cases guided its changes. It ran at its own doses, on flat faces, and is fitted to no case, but wasn't built blind to any. Growth counted, self-limited or not, at any temperature that the paper tried, unless one foreign solid stayed favoured. The figures are rev-vdW-DF2's. Its new cases are too few for a pass. Of 6 processes that grew the metal, it grew it in 3, but all of those are just old cases with one more dose. In 6 that grew an oxide or a nitride, it grew no metal, but nothing else either. For 7 precursors, its temperatures of decomposition were a mean 219 K from the published ones (42% of the absolute temperature; +162 K with its sign), or 120 K (23%; +40 K) if their carbon can become graphite, against 85 K for guessing their median. Many of the published ones are only upper bounds, and one is disputed. On the old cases, which are no test of the changes, it grew the metal in 19 of the 24 that did (RPBE in 4, and rev-vdW-DF2 in 2 if every adsorbate crowds every other), and wrongly in 3 of the 11 that didn't. It was off by 78 K (16%; +58 K) in 18 lowest reported temperatures of growth, against 47 K for guessing, and by 267 K (50%; +255 K) in 8 of decomposition, or 126 K (24%; +37 K) with graphite, against 86 K. Temperatures outside 50 to 650 °C count as those ends, and without graphite 9 of the 15 precursors didn't decompose below 650 °C. Most of the processes that grew the metal burn the ligands of Ru, Rh or Ir, and none confirms the model's growth from a chloride, or of a silicide or an aluminide. The model also missed our pass mark on published processes for Co, Cu, Ni, Pt, W and four nitrides, with no silicide or aluminide among them. They were listed beforehand, but the model was then changed after runs on closely related cycles, and a few weren't calculated. In rev-vdW-DF2 it grew the metal in 13 of 15 that did (7 if every adsorbate crowds every other, and 4 in RPBE), though two of those were only a Cu precursor's own decomposition. The count stayed at 13 until more of nitrogen's steps were added, which made it 14, but that came after these results had been seen, so the gain is no test. It grew the metal in just 2 of 12 more that had been set aside as poorer tests. It grew a conducting nitride in 2 of 10 that did, and only from 450 °C. Of 28 that gave an oxide, another nitride or nothing, it wrongly grew the conductor in 11 (4 with that crowding), and nothing in 14. With O₂ or O₃ as the only co-reactant, all 12 processes of Co, Cu, Ni and W really gave oxides, but it gave the metal in 7. It was off by a mean 122 K (23% of the absolute temperature; +89 K with its sign) in 11 lowest reported temperatures of growth, most of all on the nitrides, against 79 K for guessing their median. In 11 temperatures of decomposition, many only bounds and none on Cu or Ni, it was off by 264 K (51%; +264 K), or 135 K (26%; +84 K) with graphite, against 66 K. Those figures count as 650 °C the 2 that didn't grow below that, and the 7 that didn't decompose (1 with graphite)."], "members": [{"member": "C49-TiSi₂(021)", "note": "No temperature can be given in RPBE. With shared crowding, none. The precursor's carbon has no sink in the model's main runs, so any that stays shuts the face, and limits the growth by assumption. A lack of deposition by the precursor alone, or a window's upper end, is therefore no sign that it's stable. In the other limit, if its carbon can also become graphite with no barrier, which may be too easy, the precursor alone first goes on depositing at 600 °C in rev-vdW-DF2. Only bare C atoms and chains become graphite, so any other fragments can jam the face, and delay that by over 100 K.", "rev-vdW-DF2": 873.0, "r²SCAN+rVV10": 923.0, "optB88-vdW": 898.0}, {"member": "C54-TiSi₂(111)", "note": "No temperature can be given in RPBE. Any metal from the precursor by itself grows at this compound face's rates, though it would soon cover the face, so such growth may be false. The precursor's carbon has no sink in the model's main runs, so any that stays shuts the face, and limits the growth by assumption. A lack of deposition by the precursor alone, or a window's upper end, is therefore no sign that it's stable. In the other limit, if its carbon can also become graphite with no barrier, which may be too easy, the precursor alone first goes on depositing at 150 °C in rev-vdW-DF2. Only bare C atoms and chains become graphite, so any other fragments can jam the face, and delay that by over 100 K. Near or below the simulated amounts of C*, DFT's layers rebuild the face or react, so their saturation is unsure, and a real face may go on reacting.", "rev-vdW-DF2": 423.0, "r²SCAN+rVV10": 448.0, "optB88-vdW": 423.0}, {"member": "C54-TiSi₂(131)", "note": "No temperature can be given in RPBE. With shared crowding, 623 K. The precursor's carbon has no sink in the model's main runs, so any that stays shuts the face, and limits the growth by assumption. A lack of deposition by the precursor alone, or a window's upper end, is therefore no sign that it's stable. In the other limit, if its carbon can also become graphite with no barrier, which may be too easy, the precursor alone first goes on depositing at 375 °C in rev-vdW-DF2. Only bare C atoms and chains become graphite, so any other fragments can jam the face, and delay that by over 100 K.", "rev-vdW-DF2": 648.0, "r²SCAN+rVV10": 923.0, "optB88-vdW": 673.0}, {"member": "TiSi(210)", "note": "No temperature can be given in RPBE. With shared crowding, 498 K. Any metal from the precursor by itself grows at this compound face's rates, though it would soon cover the face, so such growth may be false. The precursor's carbon has no sink in the model's main runs, so any that stays shuts the face, and limits the growth by assumption. A lack of deposition by the precursor alone, or a window's upper end, is therefore no sign that it's stable. In the other limit, if its carbon can also become graphite with no barrier, which may be too easy, the precursor alone first goes on depositing at 200 °C in rev-vdW-DF2. Only bare C atoms and chains become graphite, so any other fragments can jam the face, and delay that by over 100 K.", "rev-vdW-DF2": 473.0, "r²SCAN+rVV10": 523.0, "optB88-vdW": 498.0}, {"member": "Ti₅Si₃(0001)", "note": "No temperature can be given in rev-vdW-DF2, r²SCAN+rVV10, optB88-vdW and RPBE. The precursor's carbon has no sink in the model's main runs, so any that stays shuts the face, and limits the growth by assumption. A lack of deposition by the precursor alone, or a window's upper end, is therefore no sign that it's stable. In the other limit, if its carbon can also become graphite with no barrier, which may be too easy, the precursor alone still stops up to 650 °C in rev-vdW-DF2. Other residues, or fragments that don't reach bare C, can still shut the face, so that is no sign of stability either."}], "agreement": {"margin": 25.0, "all methods": {"on_each_member's_sign": {"agree": 4, "disagree": 0}, "on_each_pair's_order": {"agree": 5, "disagree": 0, "too_close_to_tell": 1}}, "r²SCAN+rVV10 against rev-vdW-DF2": {"on_each_member's_sign": {"agree": 4, "disagree": 0}, "on_each_pair's_order": {"agree": 5, "disagree": 0, "too_close_to_tell": 1}, "mean_difference": 100.0, "mean_absolute_difference_as_percent_of_the_mean_size": 16.5, "mean_absolute_difference_in_changes_between_members_as_percent_of_their_mean_size": 49.2}, "optB88-vdW against rev-vdW-DF2": {"on_each_member's_sign": {"agree": 4, "disagree": 0}, "on_each_pair's_order": {"agree": 6, "disagree": 0}, "mean_difference": 18.8, "mean_absolute_difference_as_percent_of_the_mean_size": 3.1, "mean_absolute_difference_in_changes_between_members_as_percent_of_their_mean_size": 4.9}}}, {"quantity": "the width of the film's window of self-limited growth up to 400 °C, in K (25 for each temperature in it)", "methods_and_checks": ["Our own mean-field simulations of thermal ALD on one face of the film, every 25 °C from 50 to 650 °C, with rate constants from plane-wave DFT: rev-vdW-DF2's structures and vibrations, and each functional's single points. Doses are 10 Pa of the precursor for 2 s and 100 Pa of each co-reactant for 10 s. optB88-vdW is close kin to rev-vdW-DF2, and RPBE has no dispersion, which can give a molecule a false barrier to landing. The model has only the film's own surface and buries free carbon only where a quantity says so, so it can miss the decomposition that ends a real window. It assumes that by-products never return, so that an uphill cycle can run, that a dose of Si or B limits itself, and that just one layer of a compound film can react in a cycle, and mixes freely. It also assumes that H and a co-reactant's own species don't crowd the precursor's, though in DFT's layers they do. Many windows rest on that, so a note gives rev-vdW-DF2's value with shared crowding where it differs. Each cycle has its own list of steps, whose choice can change a carbon-bearing precursor's growth hundreds of times, and decide whether there is any. A full layer can jam, since a step's products need their whole size in it, which can give a false lack of growth. Growth can be very sensitive to those sizes: making one residue 7% smaller cut one cycle's a hundredfold, and giving fragments that differ only in H their own sizes, in place of one, moved some onsets by over 200 K, in several functionals alike. Growth counts as the film's where it's near its composition, the precursor doesn't go on depositing with its residues, and no one foreign solid stays favoured, with over one atom a nm² of its foreign elements on the face, through all the doses (in unlimited growth, the precursor's) of the last cycle, or of most of the last ones where they swing. One usually is after some dose, so a real film may be impure. Growth doesn't count as self-limited where a longer dose of the precursor, or of a co-reactant with Al or Zn, was found to raise the deposit steeply, to several layers. All four functionals put every checked deposition from a halide, a carbonyl or RuO4 too far uphill, by about half of its enthalpy's mean size, so a lack of growth, or etching, may be false even where they agree. This model missed our pass mark against published processes (70% of each outcome right, and temperatures within 50 K, better than guessing their median and 75% in order). So did an earlier version, whose cases guided its changes. It ran at its own doses, on flat faces, and is fitted to no case, but wasn't built blind to any. Growth counted, self-limited or not, at any temperature that the paper tried, unless one foreign solid stayed favoured. The figures are rev-vdW-DF2's. Its new cases are too few for a pass. Of 6 processes that grew the metal, it grew it in 3, but all of those are just old cases with one more dose. In 6 that grew an oxide or a nitride, it grew no metal, but nothing else either. For 7 precursors, its temperatures of decomposition were a mean 219 K from the published ones (42% of the absolute temperature; +162 K with its sign), or 120 K (23%; +40 K) if their carbon can become graphite, against 85 K for guessing their median. Many of the published ones are only upper bounds, and one is disputed. On the old cases, which are no test of the changes, it grew the metal in 19 of the 24 that did (RPBE in 4, and rev-vdW-DF2 in 2 if every adsorbate crowds every other), and wrongly in 3 of the 11 that didn't. It was off by 78 K (16%; +58 K) in 18 lowest reported temperatures of growth, against 47 K for guessing, and by 267 K (50%; +255 K) in 8 of decomposition, or 126 K (24%; +37 K) with graphite, against 86 K. Temperatures outside 50 to 650 °C count as those ends, and without graphite 9 of the 15 precursors didn't decompose below 650 °C. Most of the processes that grew the metal burn the ligands of Ru, Rh or Ir, and none confirms the model's growth from a chloride, or of a silicide or an aluminide. The model also missed our pass mark on published processes for Co, Cu, Ni, Pt, W and four nitrides, with no silicide or aluminide among them. They were listed beforehand, but the model was then changed after runs on closely related cycles, and a few weren't calculated. In rev-vdW-DF2 it grew the metal in 13 of 15 that did (7 if every adsorbate crowds every other, and 4 in RPBE), though two of those were only a Cu precursor's own decomposition. The count stayed at 13 until more of nitrogen's steps were added, which made it 14, but that came after these results had been seen, so the gain is no test. It grew the metal in just 2 of 12 more that had been set aside as poorer tests. It grew a conducting nitride in 2 of 10 that did, and only from 450 °C. Of 28 that gave an oxide, another nitride or nothing, it wrongly grew the conductor in 11 (4 with that crowding), and nothing in 14. With O₂ or O₃ as the only co-reactant, all 12 processes of Co, Cu, Ni and W really gave oxides, but it gave the metal in 7. It was off by a mean 122 K (23% of the absolute temperature; +89 K with its sign) in 11 lowest reported temperatures of growth, most of all on the nitrides, against 79 K for guessing their median. In 11 temperatures of decomposition, many only bounds and none on Cu or Ni, it was off by 264 K (51%; +264 K), or 135 K (26%; +84 K) with graphite, against 66 K. Those figures count as 650 °C the 2 that didn't grow below that, and the 7 that didn't decompose (1 with graphite)."], "members": [{"member": "C49-TiSi₂(021)", "note": "The precursor's carbon has no sink in the model's main runs, so any that stays shuts the face, and limits the growth by assumption. A lack of deposition by the precursor alone, or a window's upper end, is therefore no sign that it's stable. In the other limit, if its carbon can also become graphite with no barrier, which may be too easy, the precursor alone first goes on depositing at 600 °C in rev-vdW-DF2. Only bare C atoms and chains become graphite, so any other fragments can jam the face, and delay that by over 100 K.", "rev-vdW-DF2": 0.0, "r²SCAN+rVV10": 0.0, "optB88-vdW": 0.0, "RPBE": 0.0}, {"member": "C54-TiSi₂(111)", "note": "Any metal from the precursor by itself grows at this compound face's rates, though it would soon cover the face, so such growth may be false. The precursor's carbon has no sink in the model's main runs, so any that stays shuts the face, and limits the growth by assumption. A lack of deposition by the precursor alone, or a window's upper end, is therefore no sign that it's stable. In the other limit, if its carbon can also become graphite with no barrier, which may be too easy, the precursor alone first goes on depositing at 150 °C in rev-vdW-DF2. Only bare C atoms and chains become graphite, so any other fragments can jam the face, and delay that by over 100 K. Near or below the simulated amounts of C* and Si*, DFT's layers rebuild the face or react, so their saturation is unsure, and a real face may go on reacting.", "rev-vdW-DF2": 0.0, "r²SCAN+rVV10": 0.0, "optB88-vdW": 0.0, "RPBE": 0.0}, {"member": "C54-TiSi₂(131)", "note": "The precursor's carbon has no sink in the model's main runs, so any that stays shuts the face, and limits the growth by assumption. A lack of deposition by the precursor alone, or a window's upper end, is therefore no sign that it's stable. In the other limit, if its carbon can also become graphite with no barrier, which may be too easy, the precursor alone first goes on depositing at 375 °C in rev-vdW-DF2. Only bare C atoms and chains become graphite, so any other fragments can jam the face, and delay that by over 100 K. Near or below the simulated amounts of Si*, DFT's layers rebuild the face or react, so their saturation is unsure, and a real face may go on reacting.", "rev-vdW-DF2": 0.0, "r²SCAN+rVV10": 0.0, "optB88-vdW": 0.0, "RPBE": 0.0}, {"member": "TiSi(210)", "note": "Any metal from the precursor by itself grows at this compound face's rates, though it would soon cover the face, so such growth may be false. The precursor's carbon has no sink in the model's main runs, so any that stays shuts the face, and limits the growth by assumption. A lack of deposition by the precursor alone, or a window's upper end, is therefore no sign that it's stable. In the other limit, if its carbon can also become graphite with no barrier, which may be too easy, the precursor alone first goes on depositing at 200 °C in rev-vdW-DF2. Only bare C atoms and chains become graphite, so any other fragments can jam the face, and delay that by over 100 K.", "rev-vdW-DF2": 0.0, "r²SCAN+rVV10": 0.0, "optB88-vdW": 0.0, "RPBE": 0.0}, {"member": "Ti₅Si₃(0001)", "note": "The precursor's carbon has no sink in the model's main runs, so any that stays shuts the face, and limits the growth by assumption. A lack of deposition by the precursor alone, or a window's upper end, is therefore no sign that it's stable. In the other limit, if its carbon can also become graphite with no barrier, which may be too easy, the precursor alone still stops up to 650 °C in rev-vdW-DF2. Other residues, or fragments that don't reach bare C, can still shut the face, so that is no sign of stability either.", "rev-vdW-DF2": 0.0, "r²SCAN+rVV10": 0.0, "optB88-vdW": 0.0, "RPBE": 0.0}], "agreement": {"margin": 25.0, "all methods but RPBE": {"on_each_member's_sign": {"agree": 0, "disagree": 0, "too_close_to_tell": 5}, "on_each_pair's_order": {"agree": 0, "disagree": 0, "too_close_to_tell": 10}}, "all methods": {"on_each_member's_sign": {"agree": 0, "disagree": 0, "too_close_to_tell": 5}, "on_each_pair's_order": {"agree": 0, "disagree": 0, "too_close_to_tell": 10}}, "r²SCAN+rVV10 against rev-vdW-DF2": {"on_each_member's_sign": {"agree": 0, "disagree": 0, "too_close_to_tell": 5}, "on_each_pair's_order": {"agree": 0, "disagree": 0, "too_close_to_tell": 10}, "mean_difference": 0.0, "mean_absolute_difference_as_percent_of_the_mean_size": null, "mean_absolute_difference_in_changes_between_members_as_percent_of_their_mean_size": null}, "optB88-vdW against rev-vdW-DF2": {"on_each_member's_sign": {"agree": 0, "disagree": 0, "too_close_to_tell": 5}, "on_each_pair's_order": {"agree": 0, "disagree": 0, "too_close_to_tell": 10}, "mean_difference": 0.0, "mean_absolute_difference_as_percent_of_the_mean_size": null, "mean_absolute_difference_in_changes_between_members_as_percent_of_their_mean_size": null}, "RPBE against rev-vdW-DF2": {"on_each_member's_sign": {"agree": 0, "disagree": 0, "too_close_to_tell": 5}, "on_each_pair's_order": {"agree": 0, "disagree": 0, "too_close_to_tell": 10}, "mean_difference": 0.0, "mean_absolute_difference_as_percent_of_the_mean_size": null, "mean_absolute_difference_in_changes_between_members_as_percent_of_their_mean_size": null}}}]}